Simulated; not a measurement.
{"material": "Fm-3m Mg₂Si(110) on Pnma CaZrO₃(100)", "family": "junctions of semiconductors and insulators", "design": {"substrate": "CaZrO3", "film": "Mg2Si", "fit": 1}, "method": "One abrupt interface between two stoichiometric slabs in vacuum, at 0 K, with the film strained to the substrate. Indices are on the axes of each space group's standard setting. Each crystal was relaxed beforehand in r²SCAN+rVV10 in VASP. The learned potential PET-MAD ranked its faces and endings, and with D3 chose the arrangement, and but for magnetic metals and some other magnets set the film's thinning and inner displacements and each slab's far face, which DFT holds as they are. r²SCAN+rVV10 in our DFT code (PAW, 480 eV, dipole correction) relaxed up to 6 Å on each side of the interface, and the same atoms of each slab alone, for up to three pairs of endings. The values are those of the pair with the highest work of separation less the cost of its two cuts, which is the potential's less what the bare slabs gain in DFT. Band edges are those of the unstrained bulk crystals in HSE06, plus any spin–orbit shift from r²SCAN in VASP, lined up by the atoms' potentials in each slab's middle, and followed to the interface along any field there.", "check_against_measurements": {"summary": "The valence offsets were compared with published measurements on 103 pairs, whatever face was measured, and the conduction offsets on 40, many of them derived from measured gaps. They were 0.91 and 0.93 eV off (root mean square). Half of the valence offsets were within 0.38 eV, but 19 missed by over 1 eV, and the worst by 3.9 eV. Sorted afterwards, those with a face that is said to be made neutral by a partly filled plane, or with a warning of a field, did no better than predicting no change, and those with a gap of over 6 eV were about 1.2 eV off. The work and the dipole are unchecked. About a fifth of the library was added after this comparison: most of its magnets, ordered alloys and semimetals, every crystal of over 24 atoms, and those with Pr, Nd or a noble gas.", "properties": {"valence offset": {"bar": "missed, with a mean error in a change of 0.92 eV, against a bar of 0.35 and 1.76 for predicting no change", "least_change_taken_as_resolved": "0.95 eV"}, "conduction offset": {"bar": "missed, with a mean error in a change of 0.70 eV, against a bar of 0.35 and 1.42 for predicting no change", "least_change_taken_as_resolved": "0.95 eV"}}}, "known_limit": "Our DFT code often warns that a k-mesh, which is shifted off Γ, lacks the crystal's symmetry. For 107 bulk crystals with that warning, the HSE06 gaps were within 0.1 eV of VASP's. Its effect on the slabs is untested.", "warnings": ["Nothing tests how far the two crystals would react in time, or whether this interface could be grown. Other faces, endings or oxygen contents can give very different values."], "caution": "Some of these results are doubtful; see the notes after them.", "substrate": {"formula": "CaZrO3", "space_group": "Pnma", "lattice_lengths_A": [5.766, 7.999, 5.572], "face": "(100)", "cells_in_the_ending": 1, "outer_planes_before_relaxing": "O₂, CaO at 0.9 Å, Zr₂O at 1.2 Å, Ca at 1.5 Å", "on_the_relaxed_bare_face": "each element's outermost atom lies at a depth of 0.0 Å for O, 0.7 Å for Ca and 0.9 Å for Zr", "hse06_gap_eV": 5.63, "r2scan_rvv10_gap_without_spin_orbit_coupling_eV": 4.57, "spin_orbit_coupling_included": true, "bare_ionisation_energy_eV": 7.5, "bare_electron_affinity_eV": 1.86}, "film": {"formula": "Mg2Si", "space_group": "Fm-3m", "lattice_lengths_A": [6.322, 6.322, 6.322], "face": "(110)", "cells_in_the_ending": 1, "outer_planes_before_relaxing": "Mg₂Si, Mg₂Si at 2.2 Å", "on_the_relaxed_bare_face": "each element's outermost atom lies at a depth of 0.0 Å for Si and 0.1 Å for Mg", "note": "The lattice lengths are the unstrained crystal's, and the bare levels the strained film's.", "hse06_gap_eV": 0.54, "r2scan_rvv10_gap_without_spin_orbit_coupling_eV": 0.4, "spin_orbit_coupling_included": false, "bare_ionisation_energy_eV": 4.33, "bare_electron_affinity_eV": 3.8}, "fit": "3 cells of Mg₂Si(110) on 2 of CaZrO₃(100), with [1-1-2] along [010], in 89.1 Å² and 230 atoms; the film is strained by +3.3% and +1.8% in the plane and −1.0% along its normal", "values": {"valence_offset_eV": 4.52, "conduction_offset_eV": -0.57, "work_of_separation_J_per_m2": 1.24, "shortest_distance_across_A": 1.93, "interface_dipole_eV": 1.36, "alignment": "straddling (type I), with the lower conduction edge in Mg₂Si and the higher valence edge in Mg₂Si"}, "standard_errors": {}, "definitions": {"valence_offset_eV": "The film's valence edge less the substrate's.", "conduction_offset_eV": "The film's conduction edge less the substrate's.", "work_of_separation_J_per_m2": "The energy to part the interface into two relaxed slabs, with the film still strained.", "shortest_distance_across_A": "The shortest distance between an atom of the substrate and one of the film.", "interface_dipole_eV": "How far joining raises the film's levels against the substrate's, from where a common vacuum level puts them."}, "search": ["the learned potential PET-MAD, with D3's dispersion, relaxed 32 placings, and has a work of separation of 1.33 J/m² for this one", "CaZrO₃ ends, before relaxing and in one cell of its face, in O₂, CaO at 0.9 Å, Zr₂O at 1.2 Å, Ca at 1.5 Å", "Mg₂Si ends, before relaxing and in one cell of its face, in Mg₂Si, Mg₂Si at 2.2 Å"], "other_endings": [], "bonding": "shortest distance across 1.93 Å (Mg–O, the film's atom first); contacts within 1.17 times their covalent radii and 0.7 Å of both atoms' shortest: Mg–O 6.7 per nm² at 1.93–2.18 Å, Si–Zr 2.2 per nm² at 2.80–3.13 Å, Si–Ca 2.2 per nm² at 3.04–3.18 Å", "structure": {"cell_A": [[0.0, 7.999, 0.0], [-11.144, 0.0, 0.0], [0.0, 0.0, 53.76]], "symbols": "O O Ca O Zr Zr O Ca O O O O Ca O Zr Zr O Ca O O O O Ca O Zr Zr O Ca O O O O Ca O Zr Zr O Ca O O O O Ca O Zr Zr O Ca O O O O Ca O Zr Zr O Ca O O O O Ca O Zr Zr O Ca O O O O Ca O Zr Zr O Ca O O O O Ca O Zr Zr O Ca O O O O Ca O Zr Zr O Ca O O O O Ca O Zr Zr O Ca O O O O Ca O Zr Zr O Ca O O O O Ca O Zr Zr O Ca O O O O Ca O Zr Zr O Ca O O Mg Mg Si Mg Mg Si Mg Mg Si Mg Mg Si Mg Mg Si Mg Mg Si Mg Mg Si Mg Mg Si Mg Mg Si Mg Mg Si Mg Mg Si Mg Mg Si Mg Mg Si Mg Mg Si Mg Mg Si Mg Mg Si Mg Mg Si Mg Mg Si Mg Mg Si Mg Mg Si Mg Mg Si Mg Mg Si Mg Mg Si Mg Mg Si Mg Mg Si Mg Mg Si Mg Mg Si Mg Mg Si Mg Mg Si Mg Mg Si", "substrate_atoms": 140, "positions_from_the_learned_potential_A": [[-1.88, 3.87, 6.52], [-1.88, 0.14, 6.53], [-2.66, 6.0, 7.2], [-5.03, 2.0, 7.02], [-5.74, 0.1, 7.44], [-5.74, 3.9, 7.44], [-0.33, 6.0, 7.48], [-2.85, 2.01, 7.48], [-3.87, 4.42, 8.51], [-3.88, 7.57, 8.51], [-1.0, 3.58, 9.2], [-1.0, 0.41, 9.21], [-5.47, 6.0, 9.93], [-3.38, 2.0, 9.97], [-2.82, 0.0, 10.22], [-2.82, 4.0, 10.22], [-2.18, 6.0, 10.42], [-0.08, 2.0, 10.61], [-4.46, 4.47, 11.41], [-4.45, 7.53, 11.42], [-1.69, 3.55, 11.98], [-1.69, 0.45, 11.98], [-2.86, 6.0, 12.83], [-4.97, 2.0, 12.89], [-5.57, 0.0, 13.13], [-5.57, 4.0, 13.13], [-0.6, 6.0, 13.37], [-2.71, 2.0, 13.43], [-3.88, 4.45, 14.28], [-3.88, 7.54, 14.28], [-1.1, 3.55, 14.86], [-1.1, 0.45, 14.86], [-5.5, 6.0, 15.71], [-3.38, 2.0, 15.77], [-2.79, 0.0, 16.01], [-2.79, 4.0, 16.01], [-2.19, 6.0, 16.25], [-0.08, 2.0, 16.32], [-4.48, 4.45, 17.16], [-4.48, 7.54, 17.16], [-1.69, 3.55, 17.75], [-1.69, 0.45, 17.75], [-2.86, 6.0, 18.59], [-4.97, 2.0, 18.66], [-5.57, 0.0, 18.9], [-5.57, 4.0, 18.9], [-0.6, 6.0, 19.14], [-2.71, 2.0, 19.2], [-3.88, 4.45, 20.05], [-3.88, 7.54, 20.05], [-1.12, 3.6, 20.64], [-1.08, 0.46, 20.73], [-5.45, 6.03, 21.43], [-3.41, 1.99, 21.59], [-2.81, 7.99, 21.78], [-2.77, 4.0, 21.8], [-2.23, 6.0, 22.02], [-0.02, 2.19, 22.02], [-4.47, 4.56, 23.0], [-4.52, 7.5, 23.06], [-1.68, 3.51, 23.51], [-1.92, 0.32, 23.69], [-2.88, 5.98, 24.42], [-5.11, 2.0, 24.32], [-5.67, 0.05, 24.7], [-5.48, 4.04, 24.62], [-0.62, 5.91, 24.59], [-2.85, 2.02, 24.93], [-3.79, 3.99, 25.66], [-4.02, 0.08, 26.06], [-7.45, 3.87, 6.52], [-7.45, 0.14, 6.53], [-8.23, 6.0, 7.2], [-10.6, 2.0, 7.02], [-0.17, 0.1, 7.44], [-0.17, 3.9, 7.44], [-5.9, 6.0, 7.48], [-8.43, 2.01, 7.48], [-9.44, 4.42, 8.51], [-9.45, 7.57, 8.51], [-6.57, 3.58, 9.2], [-6.57, 0.41, 9.21], [-11.04, 6.0, 9.93], [-8.95, 2.0, 9.97], [-8.4, 0.0, 10.22], [-8.4, 4.0, 10.22], [-7.75, 6.0, 10.42], [-5.65, 2.0, 10.61], [-10.03, 4.47, 11.41], [-10.03, 7.53, 11.42], [-7.26, 3.55, 11.98], [-7.26, 0.45, 11.98], [-8.43, 6.0, 12.83], [-10.55, 2.0, 12.89], [0.0, 0.0, 13.13], [0.0, 4.0, 13.13], [-6.17, 6.0, 13.37], [-8.28, 2.0, 13.43], [-9.45, 4.45, 14.28], [-9.45, 7.54, 14.28], [-6.67, 3.55, 14.86], [-6.67, 0.45, 14.86], [-11.07, 6.0, 15.71], [-8.96, 2.0, 15.77], [-8.36, 0.0, 16.01], [-8.36, 4.0, 16.01], [-7.76, 6.0, 16.25], [-5.65, 2.0, 16.32], [-10.05, 4.45, 17.16], [-10.05, 7.54, 17.16], [-7.26, 3.55, 17.75], [-7.26, 0.45, 17.75], [-8.43, 6.0, 18.59], [-10.55, 2.0, 18.66], [0.0, 0.0, 18.9], [0.0, 4.0, 18.9], [-6.17, 6.0, 19.14], [-8.28, 2.0, 19.2], [-9.45, 4.45, 20.05], [-9.45, 7.54, 20.05], [-6.68, 3.47, 20.59], [-6.64, 0.41, 20.67], [-11.11, 5.93, 21.5], [-8.88, 1.96, 21.65], [-8.34, 7.95, 21.72], [-8.33, 4.02, 21.71], [-7.69, 5.98, 21.96], [-5.67, 1.99, 22.03], [-10.03, 4.33, 22.84], [-9.91, 7.38, 23.03], [-7.15, 3.65, 23.43], [-7.31, 0.33, 23.54], [-8.33, 5.92, 24.23], [-10.68, 1.92, 24.29], [-0.12, 7.92, 24.45], [-11.07, 4.01, 24.75], [-6.2, 5.97, 25.24], [-8.45, 2.12, 24.47], [-9.12, 4.21, 25.4], [-0.01, 7.92, 26.38], [-8.63, 7.78, 47.12], [-10.31, 5.4, 47.12], [-0.18, 7.92, 47.24], [-1.1, 6.61, 45.04], [-10.4, 1.25, 45.04], [-0.18, 3.93, 45.08], [-8.54, 7.92, 42.82], [-10.39, 5.27, 42.82], [-0.18, 7.93, 42.82], [-1.11, 6.59, 40.61], [-10.39, 1.27, 40.6], [-0.18, 3.93, 40.6], [-8.54, 7.92, 38.39], [-10.39, 5.27, 38.39], [-0.18, 7.93, 38.39], [-1.11, 6.59, 36.18], [-10.39, 1.27, 36.18], [-0.18, 3.93, 36.18], [-8.54, 7.92, 33.97], [-10.39, 5.27, 33.96], [-0.18, 7.93, 33.96], [-1.09, 6.57, 31.82], [-10.35, 1.25, 31.79], [-0.17, 3.91, 31.81], [-8.47, 7.86, 29.49], [-10.45, 5.21, 29.63], [-0.1, 7.89, 29.71], [-0.91, 6.56, 27.47], [-10.4, 1.25, 27.57], [-0.41, 3.77, 27.46], [-1.2, 2.45, 47.12], [-2.88, 0.06, 47.12], [-3.9, 2.59, 47.24], [-4.82, 1.27, 45.04], [-2.98, 3.91, 45.04], [-3.9, 6.6, 45.08], [-1.11, 2.59, 42.82], [-2.96, 7.93, 42.82], [-3.89, 2.59, 42.82], [-4.83, 1.26, 40.61], [-2.96, 3.93, 40.6], [-3.89, 6.59, 40.6], [-1.11, 2.59, 38.39], [-2.96, 7.93, 38.39], [-3.89, 2.59, 38.39], [-4.83, 1.26, 36.18], [-2.96, 3.93, 36.18], [-3.89, 6.59, 36.18], [-1.11, 2.59, 33.97], [-2.96, 7.93, 33.96], [-3.89, 2.59, 33.96], [-4.86, 1.3, 31.74], [-2.97, 3.98, 31.79], [-3.91, 6.62, 31.76], [-1.17, 2.55, 29.66], [-2.84, 0.02, 29.67], [-3.94, 2.69, 29.56], [-4.88, 1.13, 27.69], [-3.06, 4.2, 27.47], [-3.64, 6.85, 27.45], [-4.91, 5.12, 47.12], [-6.6, 2.73, 47.12], [-7.61, 5.26, 47.24], [-8.53, 3.94, 45.04], [-6.69, 6.58, 45.04], [-7.61, 1.26, 45.08], [-4.83, 5.26, 42.82], [-6.68, 2.6, 42.82], [-7.61, 5.26, 42.82], [-8.54, 3.92, 40.61], [-6.68, 6.6, 40.6], [-7.61, 1.26, 40.6], [-4.83, 5.26, 38.39], [-6.68, 2.6, 38.39], [-7.61, 5.26, 38.39], [-8.54, 3.92, 36.18], [-6.68, 6.6, 36.18], [-7.61, 1.26, 36.18], [-4.83, 5.26, 33.97], [-6.68, 2.6, 33.96], [-7.61, 5.26, 33.96], [-8.53, 3.89, 31.75], [-6.69, 6.63, 31.77], [-7.6, 1.25, 31.74], [-4.88, 5.3, 29.63], [-6.75, 2.6, 29.47], [-7.66, 5.2, 29.41], [-8.85, 3.89, 27.31], [-6.47, 6.39, 27.3], [-7.49, 1.11, 27.14]], "relaxed_positions_A": [[-1.88, 3.87, 6.52], [-1.88, 0.14, 6.53], [-2.66, 6.0, 7.2], [-5.03, 2.0, 7.02], [-5.74, 0.1, 7.44], [-5.74, 3.9, 7.44], [-0.33, 6.0, 7.48], [-2.85, 2.01, 7.48], [-3.87, 4.42, 8.51], [-3.88, 7.57, 8.51], [-1.0, 3.58, 9.2], [-1.0, 0.41, 9.21], [-5.47, 6.0, 9.93], [-3.38, 2.0, 9.97], [-2.82, 0.0, 10.22], [-2.82, 4.0, 10.22], [-2.18, 6.0, 10.42], [-0.08, 2.0, 10.61], [-4.46, 4.47, 11.41], [-4.45, 7.53, 11.42], [-1.69, 3.55, 11.98], [-1.69, 0.45, 11.98], [-2.86, 6.0, 12.83], [-4.97, 2.0, 12.89], [-5.57, 0.0, 13.13], [-5.57, 4.0, 13.13], [-0.6, 6.0, 13.37], [-2.71, 2.0, 13.43], [-3.88, 4.45, 14.28], [-3.88, 7.54, 14.28], [-1.1, 3.55, 14.86], [-1.1, 0.45, 14.86], [-5.5, 6.0, 15.71], [-3.38, 2.0, 15.77], [-2.79, 0.0, 16.01], [-2.79, 4.0, 16.01], [-2.19, 6.0, 16.25], [-0.08, 2.0, 16.32], [-4.48, 4.45, 17.16], [-4.48, 7.54, 17.16], [-1.69, 3.55, 17.75], [-1.69, 0.45, 17.75], [-2.86, 6.0, 18.59], [-4.97, 2.0, 18.66], [-5.57, 0.0, 18.9], [-5.57, 4.0, 18.9], [-0.6, 6.0, 19.14], [-2.71, 2.0, 19.2], [-3.88, 4.45, 20.05], [-3.88, 7.54, 20.05], [-1.1, 3.59, 20.61], [-1.09, 0.49, 20.66], [-5.44, 6.04, 21.44], [-3.36, 2.01, 21.6], [-2.79, 7.98, 21.79], [-2.73, 4.04, 21.83], [-2.17, 6.02, 21.94], [-0.06, 2.16, 22.08], [-4.42, 4.6, 22.98], [-4.52, 7.56, 22.97], [-1.58, 3.49, 23.45], [-1.78, 0.34, 23.6], [-2.95, 6.16, 24.79], [-5.18, 2.08, 24.18], [-5.61, 0.11, 24.7], [-5.42, 4.05, 24.59], [-0.67, 5.88, 24.68], [-2.88, 2.05, 24.73], [-3.75, 3.94, 25.67], [-3.92, 0.32, 25.7], [-7.45, 3.87, 6.52], [-7.45, 0.14, 6.53], [-8.23, 6.0, 7.2], [-10.6, 2.0, 7.02], [-0.17, 0.1, 7.44], [-0.17, 3.9, 7.44], [-5.9, 6.0, 7.48], [-8.43, 2.01, 7.48], [-9.44, 4.42, 8.51], [-9.45, 7.57, 8.51], [-6.57, 3.58, 9.2], [-6.57, 0.41, 9.21], [-11.04, 6.0, 9.93], [-8.95, 2.0, 9.97], [-8.4, 0.0, 10.22], [-8.4, 4.0, 10.22], [-7.75, 6.0, 10.42], [-5.65, 2.0, 10.61], [-10.03, 4.47, 11.41], [-10.03, 7.53, 11.42], [-7.26, 3.55, 11.98], [-7.26, 0.45, 11.98], [-8.43, 6.0, 12.83], [-10.55, 2.0, 12.89], [0.0, 0.0, 13.13], [0.0, 4.0, 13.13], [-6.17, 6.0, 13.37], [-8.28, 2.0, 13.43], [-9.45, 4.45, 14.28], [-9.45, 7.54, 14.28], [-6.67, 3.55, 14.86], [-6.67, 0.45, 14.86], [-11.07, 6.0, 15.71], [-8.96, 2.0, 15.77], [-8.36, 0.0, 16.01], [-8.36, 4.0, 16.01], [-7.76, 6.0, 16.25], [-5.65, 2.0, 16.32], [-10.05, 4.45, 17.16], [-10.05, 7.54, 17.16], [-7.26, 3.55, 17.75], [-7.26, 0.45, 17.75], [-8.43, 6.0, 18.59], [-10.55, 2.0, 18.66], [0.0, 0.0, 18.9], [0.0, 4.0, 18.9], [-6.17, 6.0, 19.14], [-8.28, 2.0, 19.2], [-9.45, 4.45, 20.05], [-9.45, 7.54, 20.05], [-6.68, 3.47, 20.57], [-6.67, 0.43, 20.6], [-11.06, 5.93, 21.52], [-8.91, 1.98, 21.63], [-8.34, 7.96, 21.75], [-8.32, 4.02, 21.73], [-7.69, 5.99, 21.92], [-5.64, 1.96, 21.97], [-10.01, 4.34, 22.88], [-9.88, 7.35, 23.06], [-7.18, 3.76, 23.45], [-7.28, 0.4, 23.47], [-8.25, 5.9, 24.24], [-10.64, 1.9, 24.36], [-0.08, 7.9, 24.53], [-11.04, 4.01, 24.79], [-6.09, 6.01, 25.19], [-8.39, 2.15, 24.51], [-9.1, 4.24, 25.45], [-0.12, 7.86, 26.46], [-8.51, 7.51, 47.29], [-10.2, 5.12, 47.29], [-0.07, 7.65, 47.41], [-0.99, 6.33, 45.21], [-10.29, 0.97, 45.21], [-0.07, 3.65, 45.25], [-8.43, 7.65, 42.99], [-10.28, 4.99, 42.99], [-0.07, 7.65, 42.99], [-1.0, 6.31, 40.78], [-10.28, 0.99, 40.78], [-0.07, 3.65, 40.78], [-8.43, 7.65, 38.56], [-10.28, 4.99, 38.56], [-0.07, 7.65, 38.56], [-1.0, 6.31, 36.35], [-10.28, 0.99, 36.35], [-0.07, 3.65, 36.35], [-8.43, 7.65, 34.14], [-10.28, 4.99, 34.14], [-0.07, 7.65, 34.14], [-0.96, 6.3, 31.97], [-10.24, 0.99, 31.94], [-0.06, 3.65, 31.93], [-8.37, 7.63, 29.57], [-10.36, 5.0, 29.71], [0.01, 7.68, 29.83], [-0.94, 6.44, 27.58], [-10.32, 1.08, 27.61], [-0.32, 3.6, 27.53], [-1.09, 2.18, 47.29], [-2.77, -0.21, 47.29], [-3.78, 2.32, 47.41], [-4.7, 1.0, 45.21], [-2.86, 3.64, 45.21], [-3.78, 6.32, 45.25], [-1.0, 2.32, 42.99], [-2.85, 7.66, 42.99], [-3.78, 2.32, 42.99], [-4.71, 0.98, 40.78], [-2.85, 3.66, 40.78], [-3.78, 6.32, 40.78], [-1.0, 2.32, 38.56], [-2.85, 7.66, 38.56], [-3.78, 2.32, 38.56], [-4.71, 0.98, 36.35], [-2.85, 3.66, 36.35], [-3.78, 6.32, 36.35], [-1.0, 2.32, 34.14], [-2.85, 7.66, 34.14], [-3.78, 2.32, 34.14], [-4.76, 1.0, 31.91], [-2.85, 3.67, 31.94], [-3.8, 6.31, 32.01], [-1.08, 2.31, 29.74], [-2.78, -0.33, 29.91], [-3.82, 2.3, 29.69], [-4.47, 0.73, 27.6], [-3.0, 3.87, 27.54], [-3.61, 6.31, 27.9], [-4.8, 4.84, 47.29], [-6.48, 2.46, 47.29], [-7.5, 4.98, 47.41], [-8.42, 3.67, 45.21], [-6.58, 6.31, 45.21], [-7.5, 0.99, 45.25], [-4.71, 4.98, 42.99], [-6.57, 2.33, 42.99], [-7.5, 4.99, 42.99], [-8.43, 3.65, 40.78], [-6.57, 6.33, 40.78], [-7.5, 0.99, 40.78], [-4.71, 4.98, 38.56], [-6.57, 2.33, 38.56], [-7.5, 4.99, 38.56], [-8.43, 3.65, 36.35], [-6.57, 6.33, 36.35], [-7.5, 0.99, 36.35], [-4.71, 4.98, 34.14], [-6.57, 2.33, 34.14], [-7.5, 4.99, 34.14], [-8.41, 3.64, 31.85], [-6.58, 6.36, 31.9], [-7.49, 1.0, 31.84], [-4.69, 4.95, 29.83], [-6.56, 2.32, 29.49], [-7.52, 4.97, 29.48], [-8.77, 3.77, 27.34], [-6.23, 6.27, 27.35], [-7.38, 0.97, 27.13]], "largest_force_eV_per_A": 0.045}, "notes_on_the_results": {"warnings": ["The joined cell has rearranged, moving an atom of O in CaZrO₃ by 2.0 Å, and another search could end elsewhere.", "The crystals have begun to react or mix, and the values include that. These atoms have lost at least half of their shortest bonds to their own crystal, and are bonded to the other: 1 O of CaZrO₃ (from Ca to Mg)."]}, "run_times": ["structure search with the learned potential PET-MAD and D3 (230 atoms): 544 s on 16 vCPUs (AMD EPYC).", "r²SCAN+rVV10 potentials and edges of a bulk crystal in our DFT code, 2 runs (3 to 20 atoms): 5 to 6 s each on 16 vCPUs (AMD EPYC).", "HSE06 band edges of a bulk crystal in our DFT code (20 atoms): 22 s on 60 vCPUs (AMD EPYC).", "HSE06 band edges of a bulk crystal in our DFT code (3 atoms): 7 s on 16 vCPUs (AMD EPYC).", "r²SCAN+rVV10 relaxation of a slab in our DFT code, 3 runs (90 to 230 atoms): 61 to 2,549 s each on 16 vCPUs (AMD EPYC, Intel Xeon).", "r²SCAN+rVV10 single point of a slab in our DFT code, 3 runs (90 to 230 atoms): 78 to 707 s each on 16 vCPUs (Intel Xeon)."]}